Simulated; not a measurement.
{"series": "Selective deposition: TiBr₄ [titanium tetrabromide] on a layer of each inhibitor on bare TiN(100)", "what_changes": "the inhibitor", "about": "These values are gathered from the members' own records, and the series may have further members that aren't given here. A pair of members is compared in the methods that have both. The methods disagree on it if two put it in opposite orders, each by more than any stated margin, and it's otherwise too close to tell if one is within that margin. Signs are counted likewise. A percentage is null where the mean size is within the margin. Agreement between methods doesn't show that they're right.", "quantities": [{"quantity": "the whole precursor's adsorption energy on the full layer, in eV", "methods_and_checks": ["Plane-wave PAW DFT on slabs in the DFT code. Learned potentials proposed the structures, r²SCAN+rVV10 converged them, and any other method is a single point on those. Energies have no zero-point terms. Each member has the fastest of its searched reactions, by transition-state theory at 250 °C and 10 Pa, so the sort can change along the series. A product can fall back until its by-product leaves, or until a further step uses it up, which is assumed to take a second. An H atom that splits off an arriving molecule on a metal is assumed not to return. The layer is one packing in a small periodic cell, on an ideal slab, and a missing molecule repeats in every cell. A real layer has a range of gaps, and boundaries and dirt, and can spread aside to make room. A co-reactant can also change it, as by hydrolysing a silane's remaining ligands. So these numbers don't say whether a real film grows. No barrier in a layer has been checked against a measurement. Forty cases on layers were searched again, from another seed and with twice the effort. In r²SCAN+rVV10, 76 bound states moved by 0.06 eV on average (5% of the binding), and three were lower by 0.2 to 0.9 eV. 126 reactions' tops moved by 0.15 eV (13% of their mean distance from the gas's level): 12 were lower by 0.2 to 1.3 eV, and 14 higher by 0.2 to 1.0. So the fastest rate at 250 °C moved over a hundredfold on 17 of 75 faces. Both searches share their potentials and their rules for sites, and can miss the same path. These are calculated steps on ideal slabs, and no forecast of whether or where a film grows, even where the methods agree. A rule that we built on such steps called 22 of 50 published cases of selective deposition rightly (44%), where always saying “no selectivity” gets 25."], "members": [{"member": "BuSH [butanethiol]", "r²SCAN+rVV10": -0.41, "rev-vdW-DF2": -0.35, "optB88-vdW": -0.51}, {"member": "aniline", "r²SCAN+rVV10": -0.47, "rev-vdW-DF2": -0.4, "optB88-vdW": -0.57}], "agreement": {"margin": 0.1, "all methods": {"on_each_member's_sign": {"agree": 2, "disagree": 0}, "on_each_pair's_order": {"agree": 0, "disagree": 0, "too_close_to_tell": 1}}, "rev-vdW-DF2 against r²SCAN+rVV10": {"on_each_member's_sign": {"agree": 2, "disagree": 0}, "on_each_pair's_order": {"agree": 0, "disagree": 0, "too_close_to_tell": 1}, "mean_difference": 0.065, "mean_absolute_difference_as_percent_of_the_mean_size": 14.8, "mean_absolute_difference_in_changes_between_members_as_percent_of_their_mean_size": null}, "optB88-vdW against r²SCAN+rVV10": {"on_each_member's_sign": {"agree": 2, "disagree": 0}, "on_each_pair's_order": {"agree": 0, "disagree": 0, "too_close_to_tell": 1}, "mean_difference": -0.1, "mean_absolute_difference_as_percent_of_the_mean_size": 22.7, "mean_absolute_difference_in_changes_between_members_as_percent_of_their_mean_size": null}}}, {"quantity": "the energy of the fastest reaction's top on the full layer, from the reactants, in eV", "methods_and_checks": ["Plane-wave PAW DFT on slabs in the DFT code. Learned potentials proposed the structures, r²SCAN+rVV10 converged them, and any other method is a single point on those. Energies have no zero-point terms. Each member has the fastest of its searched reactions, by transition-state theory at 250 °C and 10 Pa, so the sort can change along the series. A product can fall back until its by-product leaves, or until a further step uses it up, which is assumed to take a second. An H atom that splits off an arriving molecule on a metal is assumed not to return. The layer is one packing in a small periodic cell, on an ideal slab, and a missing molecule repeats in every cell. A real layer has a range of gaps, and boundaries and dirt, and can spread aside to make room. A co-reactant can also change it, as by hydrolysing a silane's remaining ligands. So these numbers don't say whether a real film grows. No barrier in a layer has been checked against a measurement. Forty cases on layers were searched again, from another seed and with twice the effort. In r²SCAN+rVV10, 76 bound states moved by 0.06 eV on average (5% of the binding), and three were lower by 0.2 to 0.9 eV. 126 reactions' tops moved by 0.15 eV (13% of their mean distance from the gas's level): 12 were lower by 0.2 to 1.3 eV, and 14 higher by 0.2 to 1.0. So the fastest rate at 250 °C moved over a hundredfold on 17 of 75 faces. Both searches share their potentials and their rules for sites, and can miss the same path. These are calculated steps on ideal slabs, and no forecast of whether or where a film grows, even where the methods agree. A rule that we built on such steps called 22 of 50 published cases of selective deposition rightly (44%), where always saying “no selectivity” gets 25."], "members": [{"member": "BuSH [butanethiol]", "note": "[C₄H₉S]* + TiBr₄ → Br* + [C₄H₉S]TiBr₃, where the inhibitor's group is in square brackets. Its top is a constrained structure, and no saddle.", "r²SCAN+rVV10": 2.31, "rev-vdW-DF2": 2.86, "optB88-vdW": 2.48}, {"member": "aniline", "note": "[C₆H₆N]* + TiBr₄ → Br* + [C₆H₆N]TiBr₃, where the inhibitor's group is in square brackets. Somewhere on its path other bonds changed too, or an inhibitor was pushed up.", "r²SCAN+rVV10": 1.44, "rev-vdW-DF2": 1.84, "optB88-vdW": 1.6}], "agreement": {"margin": 0.1, "all methods": {"on_each_member's_sign": {"agree": 2, "disagree": 0}, "on_each_pair's_order": {"agree": 1, "disagree": 0}}, "rev-vdW-DF2 against r²SCAN+rVV10": {"on_each_member's_sign": {"agree": 2, "disagree": 0}, "on_each_pair's_order": {"agree": 1, "disagree": 0}, "mean_difference": 0.475, "mean_absolute_difference_as_percent_of_the_mean_size": 25.3, "mean_absolute_difference_in_changes_between_members_as_percent_of_their_mean_size": 17.2}, "optB88-vdW against r²SCAN+rVV10": {"on_each_member's_sign": {"agree": 2, "disagree": 0}, "on_each_pair's_order": {"agree": 1, "disagree": 0}, "mean_difference": 0.165, "mean_absolute_difference_as_percent_of_the_mean_size": 8.8, "mean_absolute_difference_in_changes_between_members_as_percent_of_their_mean_size": 1.1}}}, {"quantity": "the whole precursor's adsorption energy on the layer with one molecule missing, in eV", "methods_and_checks": ["Plane-wave PAW DFT on slabs in the DFT code. Learned potentials proposed the structures, r²SCAN+rVV10 converged them, and any other method is a single point on those. Energies have no zero-point terms. Each member has the fastest of its searched reactions, by transition-state theory at 250 °C and 10 Pa, so the sort can change along the series. A product can fall back until its by-product leaves, or until a further step uses it up, which is assumed to take a second. An H atom that splits off an arriving molecule on a metal is assumed not to return. The layer is one packing in a small periodic cell, on an ideal slab, and a missing molecule repeats in every cell. A real layer has a range of gaps, and boundaries and dirt, and can spread aside to make room. A co-reactant can also change it, as by hydrolysing a silane's remaining ligands. So these numbers don't say whether a real film grows. No barrier in a layer has been checked against a measurement. Forty cases on layers were searched again, from another seed and with twice the effort. In r²SCAN+rVV10, 76 bound states moved by 0.06 eV on average (5% of the binding), and three were lower by 0.2 to 0.9 eV. 126 reactions' tops moved by 0.15 eV (13% of their mean distance from the gas's level): 12 were lower by 0.2 to 1.3 eV, and 14 higher by 0.2 to 1.0. So the fastest rate at 250 °C moved over a hundredfold on 17 of 75 faces. Both searches share their potentials and their rules for sites, and can miss the same path. These are calculated steps on ideal slabs, and no forecast of whether or where a film grows, even where the methods agree. A rule that we built on such steps called 22 of 50 published cases of selective deposition rightly (44%), where always saying “no selectivity” gets 25."], "members": [{"member": "BuSH [butanethiol]", "r²SCAN+rVV10": -0.49, "rev-vdW-DF2": -0.42, "optB88-vdW": -0.61}, {"member": "aniline", "r²SCAN+rVV10": -0.66, "rev-vdW-DF2": -0.54, "optB88-vdW": -0.76}], "agreement": {"margin": 0.1, "all methods": {"on_each_member's_sign": {"agree": 2, "disagree": 0}, "on_each_pair's_order": {"agree": 1, "disagree": 0}}, "rev-vdW-DF2 against r²SCAN+rVV10": {"on_each_member's_sign": {"agree": 2, "disagree": 0}, "on_each_pair's_order": {"agree": 1, "disagree": 0}, "mean_difference": 0.095, "mean_absolute_difference_as_percent_of_the_mean_size": 16.5, "mean_absolute_difference_in_changes_between_members_as_percent_of_their_mean_size": 29.4}, "optB88-vdW against r²SCAN+rVV10": {"on_each_member's_sign": {"agree": 2, "disagree": 0}, "on_each_pair's_order": {"agree": 1, "disagree": 0}, "mean_difference": -0.11, "mean_absolute_difference_as_percent_of_the_mean_size": 19.1, "mean_absolute_difference_in_changes_between_members_as_percent_of_their_mean_size": 11.8}}}, {"quantity": "the energy of the fastest reaction's top on the layer with one molecule missing, from the reactants, in eV", "methods_and_checks": ["Plane-wave PAW DFT on slabs in the DFT code. Learned potentials proposed the structures, r²SCAN+rVV10 converged them, and any other method is a single point on those. Energies have no zero-point terms. Each member has the fastest of its searched reactions, by transition-state theory at 250 °C and 10 Pa, so the sort can change along the series. A product can fall back until its by-product leaves, or until a further step uses it up, which is assumed to take a second. An H atom that splits off an arriving molecule on a metal is assumed not to return. The layer is one packing in a small periodic cell, on an ideal slab, and a missing molecule repeats in every cell. A real layer has a range of gaps, and boundaries and dirt, and can spread aside to make room. A co-reactant can also change it, as by hydrolysing a silane's remaining ligands. So these numbers don't say whether a real film grows. No barrier in a layer has been checked against a measurement. Forty cases on layers were searched again, from another seed and with twice the effort. In r²SCAN+rVV10, 76 bound states moved by 0.06 eV on average (5% of the binding), and three were lower by 0.2 to 0.9 eV. 126 reactions' tops moved by 0.15 eV (13% of their mean distance from the gas's level): 12 were lower by 0.2 to 1.3 eV, and 14 higher by 0.2 to 1.0. So the fastest rate at 250 °C moved over a hundredfold on 17 of 75 faces. Both searches share their potentials and their rules for sites, and can miss the same path. These are calculated steps on ideal slabs, and no forecast of whether or where a film grows, even where the methods agree. A rule that we built on such steps called 22 of 50 published cases of selective deposition rightly (44%), where always saying “no selectivity” gets 25."], "members": [{"member": "BuSH [butanethiol]", "note": "TiBr₄ → TiBr₃* + Br*. Somewhere on its path inhibitors have moved across the face, with no barrier calculated for that. Somewhere on its path other bonds changed too, or an inhibitor was pushed up.", "r²SCAN+rVV10": 0.4, "rev-vdW-DF2": 0.75, "optB88-vdW": 0.57}, {"member": "aniline", "note": "[C₆H₅N]H* + TiBr₄ → [C₆H₅N]TiBr₃* + HBr, where the inhibitor's group is in square brackets. Its top is a constrained structure, and no saddle.", "r²SCAN+rVV10": -0.16, "rev-vdW-DF2": 0.12, "optB88-vdW": -0.21}], "agreement": {"margin": 0.1, "all methods": {"on_each_member's_sign": {"agree": 1, "disagree": 1}, "on_each_pair's_order": {"agree": 1, "disagree": 0}}, "rev-vdW-DF2 against r²SCAN+rVV10": {"on_each_member's_sign": {"agree": 1, "disagree": 1}, "on_each_pair's_order": {"agree": 1, "disagree": 0}, "mean_difference": 0.315, "mean_absolute_difference_as_percent_of_the_mean_size": 112.5, "mean_absolute_difference_in_changes_between_members_as_percent_of_their_mean_size": 12.5}, "optB88-vdW against r²SCAN+rVV10": {"on_each_member's_sign": {"agree": 2, "disagree": 0}, "on_each_pair's_order": {"agree": 1, "disagree": 0}, "mean_difference": 0.06, "mean_absolute_difference_as_percent_of_the_mean_size": 39.3, "mean_absolute_difference_in_changes_between_members_as_percent_of_their_mean_size": 39.3}}}]}